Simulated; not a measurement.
{"series": "Local modes of C_Si–Hf_Si(0) across hosts", "what_changes": "the host", "about": "These values are gathered from the members' own records, and the series may have further members that aren't given here. A pair of members is compared in the methods that have both. The methods disagree on it if two put it in opposite orders, each by more than any stated margin, and it's otherwise too close to tell if one is within that margin. Signs are counted likewise. A percentage is null where the mean size is within the margin. Agreement between methods doesn't show that they're right.", "quantities": [{"quantity": "the harmonic wavenumber of the highest local vibrational mode of the defect's light atoms and their neighbours, in cm⁻¹", "methods_and_checks": ["Plane-wave PAW DFT in VASP, by finite displacements, in cells of 64 to 224 sites. Each method relaxes the defect itself, on one fixed lattice. A mode counts as local only outside the host's phonon bands, so a defect with none may still vibrate faster than one whose mode lies in a gap between them. Another method's value is for the mode that is highest in r²SCAN, though it may not be that method's own highest. It's r²SCAN's value times their ratio, which may be from a smaller cell or fewer k-points. A small v is a vacancy. For modes of heavier atoms, r²SCAN passed a check against 45 measured lines in semiconductors, with none in an oxide. It found no mode for one. Its harmonic values of the rest were 2.0% off on average and 9% at worst, and its changes between defects in one host were 8% off, with the right sign in 269 of the 270 that were over 3%. HSE06 was about 2% off, and PBEsol and RPBE 3 to 4% too low."], "members": [{"member": "α-quartz SiO₂", "note": "In r²SCAN it lies in the gap between the host's phonon bands, from 861 to 1062 cm⁻¹. The light atom with the largest share is C (34%), which is nearest to O at 1.36 Å and O at 1.39 Å. Its form may be metastable in r²SCAN.", "r²SCAN": 1033.0, "HSE06": 1063.0, "PBEsol": 1017.0, "RPBE": 998.0}, {"member": "β-Si₃N₄", "note": "In r²SCAN it lies 18% above the host's phonon bands. The light atom with the largest share is C (60%), which is nearest to N at 1.35 Å and N at 1.40 Å.", "r²SCAN": 1327.0, "HSE06": 1353.0, "PBEsol": 1328.0, "RPBE": 1316.0}], "agreement": {"margin": 10.0, "all methods": {"on_each_member's_sign": {"agree": 2, "disagree": 0}, "on_each_pair's_order": {"agree": 1, "disagree": 0}}, "HSE06 against r²SCAN": {"on_each_member's_sign": {"agree": 2, "disagree": 0}, "on_each_pair's_order": {"agree": 1, "disagree": 0}, "mean_difference": 28.0, "mean_absolute_difference_as_percent_of_the_mean_size": 2.4, "mean_absolute_difference_in_changes_between_members_as_percent_of_their_mean_size": 1.4}, "PBEsol against r²SCAN": {"on_each_member's_sign": {"agree": 2, "disagree": 0}, "on_each_pair's_order": {"agree": 1, "disagree": 0}, "mean_difference": -7.5, "mean_absolute_difference_as_percent_of_the_mean_size": 0.7, "mean_absolute_difference_in_changes_between_members_as_percent_of_their_mean_size": 5.8}, "RPBE against r²SCAN": {"on_each_member's_sign": {"agree": 2, "disagree": 0}, "on_each_pair's_order": {"agree": 1, "disagree": 0}, "mean_difference": -23.0, "mean_absolute_difference_as_percent_of_the_mean_size": 1.9, "mean_absolute_difference_in_changes_between_members_as_percent_of_their_mean_size": 8.2}}}]}